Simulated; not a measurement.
{"property": "energy of slip along a plane", "host": "Ti", "host_structure": "hcp", "slip": "slip by 1/3[-1 2 -1 0] on (1 0 -1 1)", "series": ["The slip by 1/3[-1 2 -1 0] on (1 0 -1 1) in hcp crystals", "Slip in hcp Ti"], "definition": "It's the generalised stacking-fault energy: the excess over the perfect crystal, for each unit of area, as the crystal above a plane slips on that below. Its highest value is the unstable fault energy, and isn't a dislocation's Peierls barrier. On the straight path the atoms and the cell relax only along the normal. Its second half mirrors its first. No atom relaxes along the vector, and the plane keeps its smallest cell, so a lower route may exist.", "method": "r²SCAN, with plane waves and PAW, in a leaning periodic cell of 20 atoms with no vacuum, and one slip plane in its 22 Å. The learned potential PET-MAD mapped 121 shifts, up to 1.0 Å to either side of the straight path. It found no route over 4% lower, and r²SCAN's top fell by under 2% when it was shaken and freed sideways. The plane waves faded out smoothly about a cutoff of 360 eV, with Gaussian smearing of 0.2 eV, and energies are taken to zero width. It was relaxed on 11×6×1 (generalised) k-points, and its energy is on 19×10×2 (generalised). The DFT code's search for lower electronic states ran on each final structure, and included magnetic ones. PBEsol, RPBE and LDA repeated the highest points as single points on r²SCAN's structures, at 330, 330 and 330 eV. The structures were scaled by 0.989 for PBEsol, 1.011 for RPBE and 0.976 for LDA, which brings the pure host to that functional's own volume. There is no spin–orbit coupling, and no vibration or temperature. Neighbours are listed out to 3.51 Å, or to 1.22 times the nearest one's distance if that is more.", "known_errors": "The energy of slip hasn't been checked against measurements. Cells half as long again moved six curves' tops by 0.3% on average. A search on a wider grid, with about four times the points, found no lower unbroken path for any of 20 curves drawn at random.", "doubts": ["Some of these results are doubtful; see the notes after them."], "geometry_r2SCAN": {"vector_in_the_printed_cells_ang": [-2.936, 0.0, 0.0], "its_length_ang": 2.936, "gap_between_the_atomic_planes_ang": 1.858}, "straight_path": {"highest_energy_mJ_per_m2": {"r2SCAN": 872, "PBEsol": 800, "RPBE": 772, "LDA": 771}, "agreement": "The methods agree on the sign. They span 101, or 13% of their mean size.", "its_share_of_the_vector": 0.5, "steepest_slope_r2SCAN_GPa": 10.36, "curve_r2SCAN": {"share_of_the_vector": [0.1, 0.2, 0.3, 0.4, 0.5], "energy_mJ_per_m2": [136, 422, 645, 805, 872], "restoring_stress_GPa": [8.12, 9.17, 6.68, 3.76, 0.0], "expansion_along_the_normal_ang": [0.02, 0.12, 0.24, 0.3, 0.32], "largest_moment_muB": [0.0, 0.37, 0.6, 0.61, 0.25], "shortest_distance_across_the_plane_ang": ["Ti–Ti 2.77", "Ti–Ti 2.78", "Ti–Ti 2.81", "Ti–Ti 2.81", "Ti–Ti 2.75"]}, "at_the_highest_point_r2SCAN": {"on_the_coarser_mesh_mJ_per_m2": 879, "nearest_inequivalent_atoms": [{"element": "Ti", "height_ang": -3.64, "neighbours_ang": "1 Ti at 2.701, 3 Ti at 2.863, 2 Ti at 2.919, 2 Ti at 2.936, 2 Ti at 2.956, 2 Ti at 3.067", "moment_muB": -0.02}, {"element": "Ti", "height_ang": -3.35, "neighbours_ang": "1 Ti at 2.823, 2 Ti at 2.854, 3 Ti at 2.863, 2 Ti at 2.928, 2 Ti at 2.936, 2 Ti at 3.041", "moment_muB": 0.01}, {"element": "Ti", "height_ang": -1.24, "neighbours_ang": "1 Ti at 2.748, 3 Ti at 2.849, 2 Ti at 2.936, 2 Ti at 3.041, 2 Ti at 3.067, 2 Ti at 3.123", "moment_muB": 0.25}, {"element": "Ti", "height_ang": -1.23, "neighbours_ang": "1 Ti at 2.701, 1 Ti at 2.748, 3 Ti at 2.849, 2 Ti at 2.854, 2 Ti at 2.936, 1 Ti at 2.942", "moment_muB": -0.18}], "cell_ang": [[2.936, 0.0, 0.0], [1.468, 5.29, 0.0], [-1.468, 1.641, 22.62]], "atoms_ang": ["Ti 1.468 3.054 0.883", "Ti 2.936 0.612 1.249", "Ti 2.936 4.276 3.119", "Ti 1.468 1.835 3.477", "Ti 1.468 5.498 5.370", "Ti 2.936 3.057 5.696", "Ti 1.468 1.430 7.625", "Ti 1.468 4.279 7.915", "Ti 0.000 2.652 10.025", "Ti 2.936 5.501 10.035", "Ti 2.936 3.874 12.486", "Ti 1.468 1.433 12.497", "Ti 1.468 5.096 14.606", "Ti 0.000 2.655 14.896", "Ti 2.936 6.318 16.826", "Ti 1.468 3.877 17.152", "Ti 0.000 2.250 19.044", "Ti 0.000 5.099 19.403", "Ti 1.468 3.473 21.272", "Ti 1.468 6.321 21.638"]}}, "perfect_crystal_r2SCAN": {"space_group": "P6_3/mmc (194)", "unstrained_cell_to_which_the_indices_refer": {"a_ang": 2.936, "b_ang": 2.936, "c_ang": 4.639, "alpha": 90.0, "beta": 90.0, "gamma": 120.0}, "bulk_modulus_at_fixed_shape_and_sites_GPa": 117, "atoms": [{"element": "Ti", "neighbours_ang": "6 Ti at 2.873, 6 Ti at 2.936"}]}, "notes_on_the_results": {"doubts": ["r²SCAN gave atoms moments of up to 0.61 μB, though the host isn't a magnet. It tends to overstate metals' magnetism."]}, "run_times": ["r²SCAN relaxation of the perfect crystal, in the DFT code (2 atoms): 17 s on 8 vCPUs (AMD EPYC).", "a search of paths of slip on the learned potential PET-MAD (12 atoms): 24 s on 16 vCPUs (AMD EPYC).", "r²SCAN single points of the perfect crystal, in the DFT code (20 atoms): 366 s on 8 vCPUs (Intel Xeon).", "r²SCAN relaxations and single points along a slip, in the DFT code, 2 runs (20 atoms): 635 to 3,839 s each on 16 vCPUs (AMD EPYC, Intel Xeon 6975P-C).", "PBEsol search for the perfect crystal's volume, in the DFT code (2 atoms): 5 s on 8 vCPUs (AMD EPYC).", "PBEsol single points on r²SCAN's structures, in the DFT code (20 atoms): 261 s on 16 vCPUs (Intel Xeon 6975P-C).", "RPBE search for the perfect crystal's volume, in the DFT code (2 atoms): 7 s on 8 vCPUs (AMD EPYC).", "RPBE single points on r²SCAN's structures, in the DFT code (20 atoms): 266 s on 16 vCPUs (Intel Xeon).", "LDA search for the perfect crystal's volume, in the DFT code (2 atoms): 5 s on 8 vCPUs (AMD EPYC).", "LDA single points on r²SCAN's structures, in the DFT code (20 atoms): 168 s on 16 vCPUs (Intel Xeon)."]}